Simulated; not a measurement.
{"what": "One Ar atom of 50 eV hits Si₀.₅Ge₀.₅(100)-(2×1), with one Cl on each dimer atom, at 55° from the normal, as an ion from a plasma would", "aimed_at": "point 1 of an evenly scattered sequence, travelling at 198° from the x axis", "series": "Other records change one of the energy, the projectile, the angle, the aim and the surface.", "method": "Born–Oppenheimer dynamics on r²SCAN forces from plane-wave PAW DFT in VASP, at a cutoff of 400 eV, with the PAW files Si_GW, Ge_d, H_GW, Cl_h and Ar_GW, the Γ point, Gaussian smearing of 0.08 eV and no dipole correction. Our script moved the atoms by velocity Verlet, with a varying time step. The slab was relaxed in r²SCAN, to forces of 0.04 eV/Å, and starts at rest, with no thermal or zero-point motion. The Ar arrives as a neutral atom with 50 eV far from the surface, and stands for an ion that has been neutralised on its way in. The atoms at the slab's back are on weak springs, with friction and a mass of at least 16 daltons, so that they take up the shock as a deep solid would. Atoms over 6.3 Å to the side of the first contact have a weaker friction, which takes up what would have spread sideways, unless the projectile has touched them or they're off their sites. Spin-polarised states are tried as atoms come loose. They're also tried every 70 steps while a bond is broken. From 215 fs on, up to 32 more trials come every four steps while a recoil of B, C, N, O, S, Se, Mo or W that has been torn from its bonds has no moment, or has come back with a high spin (when a lower one is tried), and up to 20 of them every ten steps while a bond is broken and there's no spin. A torn recoil counts as loose. If a trial's state is lower, and the atom or group that gains the moment is loose, that gets the difference back as motion, having been pulled back by too high a state. Otherwise the difference is lost. Whatever comes clear of the slab is taken out of the cell, and its energy is corrected for the rest of its way by calculating it and the slab apart. The run ends 60 fs after the last atom had 1 eV or was on its way out, or at a limit of time or steps. It goes on for up to 510 fs after the hardest collision while a halogen, or a projectile heavier than He, is driven in and most of the energy is potential, since it may then rebound. If a bond has changed, an atom other than H is over 2 Å from its place, or the slab has gained or lost an atom, it's then relaxed with its back held, which is a sudden quench.", "surface": "The slab was cut from the bulk crystal, with 7 atomic layers and an H-capped back. The lowest 2 layers and their H are held. The alloy is one random arrangement, with each layer half Ge and every dimer Si–Ge, whereas Ge gathers at a real face. For this impact it was repeated sideways, to 2 times the area. The cell is Ge₅₆Si₅₆Cl₁₆H₃₂, over 245 Å², and 11.2 Å thick. Here only 64 atoms count as its back, and the rest are free.", "known_errors": "This is one trajectory, and no yield or mean. The first collision changes smoothly with the aim and the energy, but what leaves and what damage stays can change wholly with a shift of a few tenths of an Å, as a real surface's vibrations would bring. The surface is undamaged, where one under a plasma is soon disordered. The electrons stay in their ground state, so an ion's neutralisation energy and any heating of the electrons are left out. Along the part of its path that lies no more than 1 Å outside the slab, Lindhard and Scharff's formula puts the projectile's loss to them at 2.2 eV (4% of its energy), which is only a rough guide for so slow an atom. The usual cells' sizes and frictions were tested with the learned potential NEP89 and a ZBL repulsion, on 780 impacts of Ar at 25 to 75 eV on 13 surfaces, against cells of about 800 to 1,500 atoms, which for the amorphous ones were wider but no deeper. The projectile's fate was the same in 97%, and the energy that it kept differed by a mean 0.4% of the impact's. Where either cell lost an atom off its top, both lost as many in about 70%. The counts of broken bonds differed by 28% of their mean. This sort of impact hasn't been checked against measurements.", "depths": "Depths count down from the host's top, which is the highest atom of its own elements in the slab at rest, outside any loose molecule, and are negative above that. Bonds are judged by distance.", "first_atoms_near_the_line_of_flight_in_r²SCAN": [{"atom": "Cl", "depth_Å": -2.04, "off_the_line_by_Å": 1.64, "bonded_to": "1 Ge", "its_shortest_bond_Å": 2.17, "Bader_charge_e": -0.52}, {"atom": "Cl", "depth_Å": -1.9, "off_the_line_by_Å": 1.44, "bonded_to": "1 Si", "its_shortest_bond_Å": 2.05, "Bader_charge_e": -0.73}, {"atom": "Si", "depth_Å": 0.02, "off_the_line_by_Å": 1.29, "bonded_to": "2 Ge, 1 Si and 1 Cl", "its_shortest_bond_Å": 2.05, "Bader_charge_e": 0.89}, {"atom": "Ge", "depth_Å": 0.04, "off_the_line_by_Å": 1.49, "bonded_to": "1 Ge, 2 Si and 1 Cl", "its_shortest_bond_Å": 2.17, "Bader_charge_e": 0.33}], "outcome_in_r²SCAN": "The Ar is reflected, and keeps 22.66 eV (45.3% of its energy). Nothing else leaves within 500 fs. Once relaxed, atoms of the slab that have moved by over 1 Å: 4 Cl (the deepest began 1.9 Å above the host's top), of which 3 took a like atom's place. The furthest move is 5.35 Å. Bonds between its remaining atoms that are broken: 2 Si–Cl and 1 Ge–Cl. New ones: 3 Si–Cl (2.05 to 2.08 Å).", "the_trajectory_in_r²SCAN": {"fs": 500, "steps": 235, "the_projectile's_greatest_depth_Å": -2.7, "its_closest_approaches_Å": {"Cl": 1.7, "Ge": 2.99, "Si": 2.85}, "falls_to_a_lower_electronic_state": ["0.04 eV at 281 fs"], "what_came_clear": [{"what": "Ar", "through": "the top", "clear_after_fs": 110, "kinetic_energy_far_away_eV": 22.66, "degrees_from_the_normal": 53, "turned_by_degrees": 72, "cost_of_the_rest_of_its_way_when_taken_out_eV": 0.02}], "greatest_kinetic_energy_of_one_of_the_slab's_atoms_eV": {"Si": {"in_the_trajectory": 0.81, "from_a_head-on_collision_of_two_free_atoms": 48.48}, "Ge": {"in_the_trajectory": 2.23, "from_a_head-on_collision_of_two_free_atoms": 45.79}, "Cl": {"in_the_trajectory": 12.36, "from_a_head-on_collision_of_two_free_atoms": 49.82}}, "where_the_energy_is_at_the_end_eV": {"the_motion_of_all_that_left": 22.66, "the_motion_of_all_that_stayed": 7.44, "potential_energy": 11.0, "taken_up_by_friction": 9.2, "lost_in_changes_of_electronic_state": 0.04, "lost_by_the_total's_error": -0.34}, "some_steps": {"columns": ["fs", "the projectile's depth, Å", "its kinetic energy, eV", "its nearest atom, Å", "the slab's kinetic energy, eV", "the potential energy, eV"], "rows": [[0.8, -5.21, 50.03, "Cl 3.69", 0.0, -0.02], [5.0, -4.84, 50.0, "Cl 3.12", 0.0, 0.03], [9.2, -4.46, 49.58, "Cl 2.59", 0.0, 0.45], [13.4, -4.1, 47.77, "Cl 2.15", 0.05, 2.21], [17.8, -3.75, 44.25, "Cl 1.88", 0.52, 5.29], [22.3, -3.46, 42.83, "Cl 1.93", 1.91, 5.33], [26.8, -3.23, 44.17, "Cl 2.28", 2.7, 3.19], [31.2, -3.03, 43.01, "Cl 2.19", 2.24, 4.81], [38.9, -2.76, 31.45, "Cl 1.70", 6.46, 12.23], [46.4, -2.7, 30.47, "Cl 2.22", 15.21, 4.4], [63.3, -2.87, 25.83, "Cl 2.25", 17.9, 6.4], [81.2, -3.41, 21.19, "Cl 2.02", 17.57, 11.4], [106.4, -4.9, 22.67, "Cl 3.81", 14.53, 12.74], [149.0, null, null, null, 7.53, 18.78], [485.0, null, null, null, 7.51, 11.23]]}}, "the_hardest_collision": {"about": "The step with the greatest force on the projectile, before anything had left. Its potential energy counts from the slab at rest and the projectile far away, and is a single point in each method on r²SCAN's structures. ", "fs": 38.9, "depth_Å": -2.76, "nearest_atom": "Cl", "distance_Å": 1.7, "r²SCAN_force_eV_per_Å": 27.2, "the_projectile's_kinetic_energy_eV": 31.45, "potential_energy_eV": {"r²SCAN": 12.22, "r²SCAN+rVV10": 12.06, "PBEsol": 11.36, "RPBE": 12.54}, "the_methods'_spread": "1.18 eV, which is 2% of the impact's energy"}, "afterwards": {"about": "The slab was relaxed in r²SCAN to forces of 0.06 eV/Å, which can leave a few tenths of an eV of strain. The lasting energy is that of this slab, and of each atom or group that was taken out, relaxed and at rest, over the untouched slab's and the free projectile's. The other methods' are single points on r²SCAN's structures. One k-point couples the damage to its periodic images, so each method's value includes +0.04 eV, by which a shifted 2×2 mesh changes r²SCAN's on the same structures. Each atom's places are those of its periodic image that began nearest the first contact, which needn't be the one that was pushed.", "lasting_energy_eV (negative is downhill)": {"r²SCAN": 2.28, "r²SCAN+rVV10": 2.19, "PBEsol": 1.87, "RPBE": 2.41}, "methods_on_its_sign": "they agree", "starting_places_with_no_like_atom_within_1_Å": "1 Cl", "the_furthest_moves_of_over_1_Å": ["Cl from -3.05 -2.46 1.90 to -3.00 -7.81 1.86", "Cl from 8.07 3.23 1.90 to 7.61 -1.71 2.25", "Cl from -5.83 0.29 2.00 to -3.24 -2.35 1.92", "Cl from 8.01 -2.46 1.90 to 9.13 -3.79 0.61"]}, "starting_structure": {"about": "36 atoms at and beneath the first contact, relaxed in r²SCAN. All places are in Cartesian Å, with x and y from the aim, and z from the host's top. The line of flight crosses x = y = 0 at z = 4.03.", "cell": [[11.067, 11.067, 0.0], [-11.067, 11.067, 0.0], [0.0, 0.0, 25.2]], "r²SCAN_gap_on_these_k-points_eV": 1.31, "atoms": ["Cl -0.28 0.45 2.04", "Cl 5.23 0.29 2.00", "Cl -0.29 -5.15 1.97", "Cl -0.29 5.92 1.97", "Cl 2.46 3.15 1.93", "Cl -3.05 -2.46 1.90", "Cl -3.00 3.23 1.90", "Cl 2.50 -2.33 1.85", "Si 2.00 3.64 0.00", "Ge -0.79 0.93 -0.01", "Si -2.51 2.70 -0.02", "Si -3.53 -1.95 -0.02", "Ge 5.79 -0.21 -0.04", "Ge -5.28 -0.21 -0.04", "Ge 0.26 5.39 -0.06", "Ge 0.26 -5.68 -0.06", "Si 2.99 -2.85 -0.07", "Ge -1.72 -0.98 -1.21", "Ge -4.33 1.70 -1.21", "Ge 3.81 4.57 -1.22", "Si 1.22 -3.83 -1.25", "Ge 1.10 1.83 -1.28", "Si -1.58 4.45 -1.30", "Si 3.95 -1.10 -1.32", "Ge -0.21 -2.40 -2.53", "Ge 5.24 3.10 -2.55", "Si 2.55 0.37 -2.58", "Si -0.27 3.15 -2.77", "Si 5.28 -2.40 -2.77", "Ge -3.01 0.38 -2.78", "Si 1.16 -0.99 -3.93", "Ge -1.65 -3.79 -3.99", "Si 3.88 1.73 -4.02", "Si -1.61 1.77 -4.08", "Ge 1.11 4.50 -4.16", "Ge -0.22 0.35 -5.36"]}, "run_times": ["r²SCAN relaxation in VASP (160 atoms): 1,441 s on 32 vCPUs (AMD EPYC).", "single points of a free atom or molecule in VASP, in several spin states (r²SCAN) (1 atoms): 32 s on 16 vCPUs (AMD EPYC).", "a leg of a r²SCAN trajectory in VASP, 7 runs (161 atoms): 3,192 to 7,810 s each on 32 vCPUs (AMD EPYC).", "single points in VASP (r²SCAN, r²SCAN+rVV10, PBEsol, RPBE), 3 runs (160 to 161 atoms): 435 to 1,280 s each on 32 vCPUs (AMD EPYC).", "single points of a free atom or molecule in VASP, in several spin states (r²SCAN, r²SCAN+rVV10, PBEsol, RPBE) (1 atoms): 54 s on 16 vCPUs (AMD EPYC).", "r²SCAN relaxation in VASP, after an impact (160 atoms): 7,574 s on 32 vCPUs (AMD EPYC).", "single point in VASP (r²SCAN), 2 runs (160 atoms): 994 to 1,292 s each on 32 vCPUs (AMD EPYC, Intel Xeon).", "r²SCAN single point in VASP, with Bader's charges by critic2 (160 atoms): 455 s on 32 vCPUs (AMD EPYC)."]}